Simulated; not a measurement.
{"series": "Vacancies, alone or with a guest, diffusing along the coincidence interface of Al3Sc(111) with Ti-terminated TiN(111)", "what_changes": "the moving element", "about": "These values are gathered from the members' own records, and the series may have further members that aren't given here. A pair of members is compared in the methods that have both. The methods disagree on it if two put it in opposite orders, each by more than any stated margin, and it's otherwise too close to tell if one is within that margin. Signs are counted likewise. A percentage is null where the mean size is within the margin. Agreement between methods doesn't show that they're right.", "quantities": [{"quantity": "migration barrier in the easiest direction, in eV", "methods_and_checks": [{"for": ["the Al vacancy", "Si in place of Al, with one Al vacancy", "P in place of Al, with one Al vacancy", "S in place of Al, with one Al vacancy", "Cl in place of Al, with one Al vacancy", "the Sc vacancy", "Ti in place of Al, with one Al vacancy", "Cu in place of Al, with one Al vacancy"], "about": "r²SCAN forms and saddles in the DFT code, from a learned potential's search, with the other methods as single points on those structures, scaled to their own lattices. They're at 0 K, with one defect in a small periodic cell. Each migration barrier counts from the lowest state in its own cell, so an interface that binds the mover can have a higher one than the crystal and still carry more. A migration barrier leaves out the cost of forming the defect. Antisites weren't sought beside a guest, while one of the host's own defects stands for any small group that was found with that atom less or more. Guests weren't tried inside the liner or cap. This sort missed its lab check, of activation energies along wires' interfaces. Differences between liners or caps were off by 0.39 eV, or 128% of their measured size. Real liners and caps are often amorphous, and ours are crystals."}, {"for": ["Mn in place of Al, with one Al vacancy", "Co in place of Al, with one Al vacancy"], "about": "r²SCAN forms and saddles in the DFT code, from a learned potential's search, with the other methods as single points on those structures, scaled to their own lattices. They're at 0 K, with one defect in a small periodic cell. Each migration barrier counts from the lowest state in its own cell, so an interface that binds the mover can have a higher one than the crystal and still carry more. A migration barrier leaves out the cost of forming the defect. Antisites weren't sought beside a guest, while one of the host's own defects stands for any small group that was found with that atom less or more. Guests weren't tried inside the liner or cap. This sort missed its lab check, of activation energies along wires' interfaces. Differences between liners or caps were off by 0.39 eV, or 128% of their measured size. Real liners and caps are often amorphous, and ours are crystals."}], "members": [{"member": "the Al vacancy", "r²SCAN": 1.13, "PBEsol": 1.09, "RPBE": 0.98}, {"member": "Si in place of Al, with one Al vacancy", "r²SCAN": 1.45, "PBEsol": 1.46, "RPBE": 1.29}, {"member": "P in place of Al, with one Al vacancy", "r²SCAN": 1.57, "PBEsol": 1.5, "RPBE": 1.37}, {"member": "S in place of Al, with one Al vacancy", "r²SCAN": 1.43, "PBEsol": 1.38, "RPBE": 1.23}, {"member": "Cl in place of Al, with one Al vacancy", "r²SCAN": 1.67, "PBEsol": 1.5, "RPBE": 1.45}, {"member": "the Sc vacancy", "r²SCAN": 2.44, "PBEsol": 2.24, "RPBE": 2.11}, {"member": "Ti in place of Al, with one Al vacancy", "note": "For Ti in place of Al, with one Al vacancy, at the interface: the final single point at its lowest form is magnetic, which lowers it by 0.29 eV in r²SCAN, 0.05 eV in PBEsol and 0.11 eV in RPBE, and it wasn't relaxed in that state. For Ti in place of Al, with one Al vacancy, at the interface: the final single point at its highest point along [10-1] is magnetic, which lowers it by 0.27 eV in r²SCAN and 0.11 eV in RPBE, and it wasn't relaxed in that state.", "r²SCAN": 1.28, "PBEsol": 1.24, "RPBE": 1.12}, {"member": "Mn in place of Al, with one Al vacancy", "r²SCAN": 1.24, "PBEsol": 1.24, "RPBE": 1.1}, {"member": "Co in place of Al, with one Al vacancy", "r²SCAN": 1.25, "PBEsol": 1.19, "RPBE": 1.08}, {"member": "Cu in place of Al, with one Al vacancy", "r²SCAN": 1.17, "PBEsol": 1.15, "RPBE": 1.03}], "agreement": {"margin": 0.05, "PBEsol against r²SCAN": {"on_each_member's_sign": {"agree": 10, "disagree": 0}, "on_each_pair's_order": {"agree": 36, "disagree": 0, "too_close_to_tell": 9}, "mean_difference": -0.064, "mean_absolute_difference_as_percent_of_the_mean_size": 4.5, "mean_absolute_difference_in_changes_between_members_as_percent_of_their_mean_size": 19.2}, "RPBE against r²SCAN": {"on_each_member's_sign": {"agree": 10, "disagree": 0}, "on_each_pair's_order": {"agree": 39, "disagree": 0, "too_close_to_tell": 6}, "mean_difference": -0.187, "mean_absolute_difference_as_percent_of_the_mean_size": 12.8, "mean_absolute_difference_in_changes_between_members_as_percent_of_their_mean_size": 15.0}}}, {"quantity": "segregation energy of the lowest state, in eV (negative where it's bound)", "methods_and_checks": [{"for": ["the Al vacancy", "Si in place of Al, with one Al vacancy", "P in place of Al, with one Al vacancy", "S in place of Al, with one Al vacancy", "Cl in place of Al, with one Al vacancy", "the Sc vacancy", "Ti in place of Al, with one Al vacancy", "Cu in place of Al, with one Al vacancy"], "about": "r²SCAN forms and saddles in the DFT code, from a learned potential's search, with the other methods as single points on those structures, scaled to their own lattices. They're at 0 K, with one defect in a small periodic cell. Each migration barrier counts from the lowest state in its own cell, so an interface that binds the mover can have a higher one than the crystal and still carry more. A migration barrier leaves out the cost of forming the defect. Antisites weren't sought beside a guest, while one of the host's own defects stands for any small group that was found with that atom less or more. Guests weren't tried inside the liner or cap. This sort missed its lab check, of activation energies along wires' interfaces. Differences between liners or caps were off by 0.39 eV, or 128% of their measured size. Real liners and caps are often amorphous, and ours are crystals. "}, {"for": ["Mn in place of Al, with one Al vacancy", "Co in place of Al, with one Al vacancy"], "about": "r²SCAN forms and saddles in the DFT code, from a learned potential's search, with the other methods as single points on those structures, scaled to their own lattices. They're at 0 K, with one defect in a small periodic cell. Each migration barrier counts from the lowest state in its own cell, so an interface that binds the mover can have a higher one than the crystal and still carry more. A migration barrier leaves out the cost of forming the defect. Antisites weren't sought beside a guest, while one of the host's own defects stands for any small group that was found with that atom less or more. Guests weren't tried inside the liner or cap. This sort missed its lab check, of activation energies along wires' interfaces. Differences between liners or caps were off by 0.39 eV, or 128% of their measured size. Real liners and caps are often amorphous, and ours are crystals. "}], "members": [{"member": "the Al vacancy", "r²SCAN": 0.14, "PBEsol": 0.17, "RPBE": 0.16}, {"member": "Si in place of Al, with one Al vacancy", "r²SCAN": -0.29, "PBEsol": -0.25, "RPBE": -0.24}, {"member": "P in place of Al, with one Al vacancy", "r²SCAN": -0.6, "PBEsol": -0.54, "RPBE": -0.51}, {"member": "S in place of Al, with one Al vacancy", "RPBE": -0.34}, {"member": "Cl in place of Al, with one Al vacancy", "r²SCAN": -0.01, "PBEsol": 0.02, "RPBE": 0.04}, {"member": "the Sc vacancy", "r²SCAN": 0.11, "PBEsol": 0.07, "RPBE": 0.14}, {"member": "Ti in place of Al, with one Al vacancy", "note": "For Ti in place of Al, with one Al vacancy, at the interface: the final single point at its lowest form is magnetic, which lowers it by 0.29 eV in r²SCAN, 0.05 eV in PBEsol and 0.11 eV in RPBE, and it wasn't relaxed in that state. For Ti in place of Al, with one Al vacancy, at the interface: the final single point at its highest point along [10-1] is magnetic, which lowers it by 0.27 eV in r²SCAN and 0.11 eV in RPBE, and it wasn't relaxed in that state. For Ti in place of Al, with one Al vacancy, in the perfect crystal: the final single point at its lowest form is magnetic, which lowers it by 0.17 eV in r²SCAN, and it wasn't relaxed in that state. For Ti in place of Al, with one Al vacancy, in the perfect crystal: the final single point at its highest point in any direction is magnetic, which lowers it by 0.17 eV in r²SCAN, and it wasn't relaxed in that state.", "r²SCAN": 0.12, "PBEsol": 0.22, "RPBE": 0.2}, {"member": "Mn in place of Al, with one Al vacancy", "r²SCAN": 0.26, "PBEsol": 0.41, "RPBE": 0.38}, {"member": "Co in place of Al, with one Al vacancy", "r²SCAN": 0.36, "PBEsol": 0.53}, {"member": "Cu in place of Al, with one Al vacancy"}]}, {"quantity": "migration barrier in the easiest direction less the perfect crystal's, in eV", "methods_and_checks": [{"for": ["the Al vacancy", "Si in place of Al, with one Al vacancy", "P in place of Al, with one Al vacancy", "S in place of Al, with one Al vacancy", "Cl in place of Al, with one Al vacancy", "the Sc vacancy", "Ti in place of Al, with one Al vacancy", "Cu in place of Al, with one Al vacancy"], "about": "r²SCAN forms and saddles in the DFT code, from a learned potential's search, with the other methods as single points on those structures, scaled to their own lattices. They're at 0 K, with one defect in a small periodic cell. Each migration barrier counts from the lowest state in its own cell, so an interface that binds the mover can have a higher one than the crystal and still carry more. A migration barrier leaves out the cost of forming the defect. Antisites weren't sought beside a guest, while one of the host's own defects stands for any small group that was found with that atom less or more. Guests weren't tried inside the liner or cap. This sort missed its lab check, of activation energies along wires' interfaces. Differences between liners or caps were off by 0.39 eV, or 128% of their measured size. Real liners and caps are often amorphous, and ours are crystals."}, {"for": ["Mn in place of Al, with one Al vacancy", "Co in place of Al, with one Al vacancy"], "about": "r²SCAN forms and saddles in the DFT code, from a learned potential's search, with the other methods as single points on those structures, scaled to their own lattices. They're at 0 K, with one defect in a small periodic cell. Each migration barrier counts from the lowest state in its own cell, so an interface that binds the mover can have a higher one than the crystal and still carry more. A migration barrier leaves out the cost of forming the defect. Antisites weren't sought beside a guest, while one of the host's own defects stands for any small group that was found with that atom less or more. Guests weren't tried inside the liner or cap. This sort missed its lab check, of activation energies along wires' interfaces. Differences between liners or caps were off by 0.39 eV, or 128% of their measured size. Real liners and caps are often amorphous, and ours are crystals."}], "members": [{"member": "the Al vacancy", "r²SCAN": 0.08, "PBEsol": 0.1, "RPBE": 0.07}, {"member": "Si in place of Al, with one Al vacancy", "r²SCAN": 0.29, "PBEsol": 0.4, "RPBE": 0.3}, {"member": "P in place of Al, with one Al vacancy", "r²SCAN": 0.28, "PBEsol": 0.36, "RPBE": 0.29}, {"member": "S in place of Al, with one Al vacancy", "r²SCAN": 0.03, "PBEsol": 0.03, "RPBE": 0.0}, {"member": "Cl in place of Al, with one Al vacancy", "r²SCAN": 0.07, "PBEsol": -0.01, "RPBE": 0.04}, {"member": "the Sc vacancy", "r²SCAN": -1.44, "PBEsol": -1.28, "RPBE": -1.12}, {"member": "Ti in place of Al, with one Al vacancy", "note": "For Ti in place of Al, with one Al vacancy, at the interface: the final single point at its lowest form is magnetic, which lowers it by 0.29 eV in r²SCAN, 0.05 eV in PBEsol and 0.11 eV in RPBE, and it wasn't relaxed in that state. For Ti in place of Al, with one Al vacancy, at the interface: the final single point at its highest point along [10-1] is magnetic, which lowers it by 0.27 eV in r²SCAN and 0.11 eV in RPBE, and it wasn't relaxed in that state. For Ti in place of Al, with one Al vacancy, in the perfect crystal: the final single point at its lowest form is magnetic, which lowers it by 0.17 eV in r²SCAN, and it wasn't relaxed in that state. For Ti in place of Al, with one Al vacancy, in the perfect crystal: the final single point at its highest point in any direction is magnetic, which lowers it by 0.17 eV in r²SCAN, and it wasn't relaxed in that state.", "r²SCAN": 0.12, "PBEsol": 0.15, "RPBE": 0.11}, {"member": "Mn in place of Al, with one Al vacancy", "r²SCAN": 0.06, "PBEsol": 0.04, "RPBE": 0.02}, {"member": "Co in place of Al, with one Al vacancy", "r²SCAN": -0.15, "PBEsol": -0.24, "RPBE": -0.16}, {"member": "Cu in place of Al, with one Al vacancy", "r²SCAN": 0.02, "PBEsol": -0.01, "RPBE": 0.02}], "agreement": {"margin": 0.05, "PBEsol against r²SCAN": {"on_each_member's_sign": {"agree": 6, "disagree": 0, "too_close_to_tell": 4}, "on_each_pair's_order": {"agree": 33, "disagree": 0, "too_close_to_tell": 12}, "mean_difference": 0.018, "mean_absolute_difference_as_percent_of_the_mean_size": 24.4, "mean_absolute_difference_in_changes_between_members_as_percent_of_their_mean_size": 22.3}, "RPBE against r²SCAN": {"on_each_member's_sign": {"agree": 6, "disagree": 0, "too_close_to_tell": 4}, "on_each_pair's_order": {"agree": 32, "disagree": 0, "too_close_to_tell": 13}, "mean_difference": 0.021, "mean_absolute_difference_as_percent_of_the_mean_size": 18.5, "mean_absolute_difference_in_changes_between_members_as_percent_of_their_mean_size": 19.5}}}, {"quantity": "activation energy of that mover's dilute flux in the easiest direction less the perfect crystal's, in eV (with the segregation energy counted)", "methods_and_checks": [{"for": ["the Al vacancy", "Si in place of Al, with one Al vacancy", "P in place of Al, with one Al vacancy", "S in place of Al, with one Al vacancy", "Cl in place of Al, with one Al vacancy", "the Sc vacancy", "Ti in place of Al, with one Al vacancy", "Cu in place of Al, with one Al vacancy"], "about": "r²SCAN forms and saddles in the DFT code, from a learned potential's search, with the other methods as single points on those structures, scaled to their own lattices. They're at 0 K, with one defect in a small periodic cell. Each migration barrier counts from the lowest state in its own cell, so an interface that binds the mover can have a higher one than the crystal and still carry more. A migration barrier leaves out the cost of forming the defect. Antisites weren't sought beside a guest, while one of the host's own defects stands for any small group that was found with that atom less or more. Guests weren't tried inside the liner or cap. This sort missed its lab check, of activation energies along wires' interfaces. Differences between liners or caps were off by 0.39 eV, or 128% of their measured size. Real liners and caps are often amorphous, and ours are crystals. "}, {"for": ["Mn in place of Al, with one Al vacancy", "Co in place of Al, with one Al vacancy"], "about": "r²SCAN forms and saddles in the DFT code, from a learned potential's search, with the other methods as single points on those structures, scaled to their own lattices. They're at 0 K, with one defect in a small periodic cell. Each migration barrier counts from the lowest state in its own cell, so an interface that binds the mover can have a higher one than the crystal and still carry more. A migration barrier leaves out the cost of forming the defect. Antisites weren't sought beside a guest, while one of the host's own defects stands for any small group that was found with that atom less or more. Guests weren't tried inside the liner or cap. This sort missed its lab check, of activation energies along wires' interfaces. Differences between liners or caps were off by 0.39 eV, or 128% of their measured size. Real liners and caps are often amorphous, and ours are crystals. "}], "members": [{"member": "the Al vacancy", "r²SCAN": 0.22, "PBEsol": 0.27, "RPBE": 0.23}, {"member": "Si in place of Al, with one Al vacancy", "r²SCAN": -0.01, "PBEsol": 0.16, "RPBE": 0.07}, {"member": "P in place of Al, with one Al vacancy", "r²SCAN": -0.32, "PBEsol": -0.18, "RPBE": -0.22}, {"member": "S in place of Al, with one Al vacancy", "PBEsol": -0.43, "RPBE": -0.35}, {"member": "Cl in place of Al, with one Al vacancy", "r²SCAN": 0.06, "PBEsol": 0.01, "RPBE": 0.08}, {"member": "the Sc vacancy", "r²SCAN": -1.32, "PBEsol": -1.2, "RPBE": -0.98}, {"member": "Ti in place of Al, with one Al vacancy", "note": "For Ti in place of Al, with one Al vacancy, at the interface: the final single point at its lowest form is magnetic, which lowers it by 0.29 eV in r²SCAN, 0.05 eV in PBEsol and 0.11 eV in RPBE, and it wasn't relaxed in that state. For Ti in place of Al, with one Al vacancy, at the interface: the final single point at its highest point along [10-1] is magnetic, which lowers it by 0.27 eV in r²SCAN and 0.11 eV in RPBE, and it wasn't relaxed in that state. For Ti in place of Al, with one Al vacancy, in the perfect crystal: the final single point at its lowest form is magnetic, which lowers it by 0.17 eV in r²SCAN, and it wasn't relaxed in that state. For Ti in place of Al, with one Al vacancy, in the perfect crystal: the final single point at its highest point in any direction is magnetic, which lowers it by 0.17 eV in r²SCAN, and it wasn't relaxed in that state.", "r²SCAN": 0.24, "PBEsol": 0.36, "RPBE": 0.31}, {"member": "Mn in place of Al, with one Al vacancy", "r²SCAN": 0.32, "RPBE": 0.4}, {"member": "Co in place of Al, with one Al vacancy", "r²SCAN": 0.21, "PBEsol": 0.29, "RPBE": 0.3}, {"member": "Cu in place of Al, with one Al vacancy"}]}]}